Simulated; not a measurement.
{"series": "Wet etching by HF₂⁻, with 1 further water molecule: Si–OSiH₃, with OH or OSiH₃ on the centre", "what_changes": "the number of OSiH₃ groups on the centre", "about": "These values are gathered from the members' own records, and the series may have further members that aren't given here. A pair of members is compared in the methods that have both. The methods disagree on it if two put it in opposite orders, each by more than any stated margin, and it's otherwise too close to tell if one is within that margin. Signs are counted likewise. A percentage is null where the mean size is within the margin. Agreement between methods doesn't show that they're right.", "quantities": [{"quantity": "the free-energy barrier at 25 °C, in kJ/mol, as the largest rise from the separate reactants, their complex or an intermediate", "methods_and_checks": ["Each cluster is a free molecule, whose name gives the bond that breaks after a dash, or as atoms 1 and 2 of its SMILES, and one step's rate isn't a film's etch rate. The functionals' values are def2-TZVPD single points by PySCF 2.15.1, in SMD water unless another continuum is named, on B3LYP-D4's structures, which a learned potential proposed, and with B3LYP-D4's vibrations. Any CCSD(T) is Psi4 1.11's DLPNO, with MP2's correction to the basis limit and ωB97M-V's solvation. The separate reactants are the cluster alone, and the etchant with its waters, each at 1 mol/L but for water, which is pure. Every method's barrier is along the path whose top is the lowest found by ωB97M-V, though it may start from a minimum beside that path, and every method's highest free energy is on that same path, which needn't be the lowest by the other methods. These calculations missed their check against measurements. ωB97M-V's barriers are 13 kJ/mol (17%) off on average for molecules in water, and order 49 of 53 clearly different pairs rightly, but its differences are about as far off as the measured ones are large. Against films' etch rates it's 27 kJ/mol (30%) off for Si, Ge and their compounds, and 44 (54%) too low for metals' oxides. It orders only 24 of 35 clear pairs of films rightly, and wrongly makes nitride faster than silica in dilute HF, and Ge slower than Si in H₂O₂.", "The continuum alone hydrates a small ion too weakly, so with few waters the separate reactants lie too high, by tens of kJ/mol where there are none, and the levels above them are too low. The barrier can still be much higher, with so little water to carry a proton or hydrate the group that leaves."], "members": [{"member": "Si(OH)₃–OSiH₃", "note": "Associative.", "ωB97M-V": 38.4, "PBE0-D3(BJ)": 44.3, "r²SCAN-D4": 37.5, "LC-ωPBE-D3(BJ)": 46.6, "CCSD(T)": 41.0, "ωB97M-V in C-PCM": 41.2}, {"member": "Si(OSiH₃)(OH)₂–OSiH₃", "note": "Associative.", "ωB97M-V": 38.2, "PBE0-D3(BJ)": 47.8, "r²SCAN-D4": 38.2, "LC-ωPBE-D3(BJ)": 48.3, "CCSD(T)": 41.8, "ωB97M-V in C-PCM": 40.5}], "agreement": {"margin": 4.0, "all methods": {"on_each_member's_sign": {"agree": 2, "disagree": 0}, "on_each_pair's_order": {"agree": 0, "disagree": 0, "too_close_to_tell": 1}}, "PBE0-D3(BJ) against ωB97M-V": {"on_each_member's_sign": {"agree": 2, "disagree": 0}, "on_each_pair's_order": {"agree": 0, "disagree": 0, "too_close_to_tell": 1}, "mean_difference": 7.75, "mean_absolute_difference_as_percent_of_the_mean_size": 20.2, "mean_absolute_difference_in_changes_between_members_as_percent_of_their_mean_size": null}, "r²SCAN-D4 against ωB97M-V": {"on_each_member's_sign": {"agree": 2, "disagree": 0}, "on_each_pair's_order": {"agree": 0, "disagree": 0, "too_close_to_tell": 1}, "mean_difference": -0.45, "mean_absolute_difference_as_percent_of_the_mean_size": 1.2, "mean_absolute_difference_in_changes_between_members_as_percent_of_their_mean_size": null}, "LC-ωPBE-D3(BJ) against ωB97M-V": {"on_each_member's_sign": {"agree": 2, "disagree": 0}, "on_each_pair's_order": {"agree": 0, "disagree": 0, "too_close_to_tell": 1}, "mean_difference": 9.15, "mean_absolute_difference_as_percent_of_the_mean_size": 23.9, "mean_absolute_difference_in_changes_between_members_as_percent_of_their_mean_size": null}, "CCSD(T) against ωB97M-V": {"on_each_member's_sign": {"agree": 2, "disagree": 0}, "on_each_pair's_order": {"agree": 0, "disagree": 0, "too_close_to_tell": 1}, "mean_difference": 3.1, "mean_absolute_difference_as_percent_of_the_mean_size": 8.1, "mean_absolute_difference_in_changes_between_members_as_percent_of_their_mean_size": null}, "ωB97M-V in C-PCM against ωB97M-V": {"on_each_member's_sign": {"agree": 2, "disagree": 0}, "on_each_pair's_order": {"agree": 0, "disagree": 0, "too_close_to_tell": 1}, "mean_difference": 2.55, "mean_absolute_difference_as_percent_of_the_mean_size": 6.7, "mean_absolute_difference_in_changes_between_members_as_percent_of_their_mean_size": null}}}, {"quantity": "the path's highest free energy above the separate reactants at 25 °C, in kJ/mol", "methods_and_checks": ["Each cluster is a free molecule, whose name gives the bond that breaks after a dash, or as atoms 1 and 2 of its SMILES, and one step's rate isn't a film's etch rate. The functionals' values are def2-TZVPD single points by PySCF 2.15.1, in SMD water unless another continuum is named, on B3LYP-D4's structures, which a learned potential proposed, and with B3LYP-D4's vibrations. Any CCSD(T) is Psi4 1.11's DLPNO, with MP2's correction to the basis limit and ωB97M-V's solvation. The separate reactants are the cluster alone, and the etchant with its waters, each at 1 mol/L but for water, which is pure. Every method's barrier is along the path whose top is the lowest found by ωB97M-V, though it may start from a minimum beside that path, and every method's highest free energy is on that same path, which needn't be the lowest by the other methods. These calculations missed their check against measurements. ωB97M-V's barriers are 13 kJ/mol (17%) off on average for molecules in water, and order 49 of 53 clearly different pairs rightly, but its differences are about as far off as the measured ones are large. Against films' etch rates it's 27 kJ/mol (30%) off for Si, Ge and their compounds, and 44 (54%) too low for metals' oxides. It orders only 24 of 35 clear pairs of films rightly, and wrongly makes nitride faster than silica in dilute HF, and Ge slower than Si in H₂O₂.", "The continuum alone hydrates a small ion too weakly, so with few waters the separate reactants lie too high, by tens of kJ/mol where there are none, and the levels above them are too low. The barrier can still be much higher, with so little water to carry a proton or hydrate the group that leaves."], "members": [{"member": "Si(OH)₃–OSiH₃", "ωB97M-V": 38.4, "PBE0-D3(BJ)": 44.3, "r²SCAN-D4": 35.3, "LC-ωPBE-D3(BJ)": 46.6, "CCSD(T)": 41.0, "ωB97M-V in C-PCM": 41.2}, {"member": "Si(OSiH₃)(OH)₂–OSiH₃", "ωB97M-V": 38.2, "PBE0-D3(BJ)": 47.8, "r²SCAN-D4": 38.2, "LC-ωPBE-D3(BJ)": 48.3, "CCSD(T)": 41.8, "ωB97M-V in C-PCM": 40.5}], "agreement": {"margin": 4.0, "all methods": {"on_each_member's_sign": {"agree": 2, "disagree": 0}, "on_each_pair's_order": {"agree": 0, "disagree": 0, "too_close_to_tell": 1}}, "PBE0-D3(BJ) against ωB97M-V": {"on_each_member's_sign": {"agree": 2, "disagree": 0}, "on_each_pair's_order": {"agree": 0, "disagree": 0, "too_close_to_tell": 1}, "mean_difference": 7.75, "mean_absolute_difference_as_percent_of_the_mean_size": 20.2, "mean_absolute_difference_in_changes_between_members_as_percent_of_their_mean_size": null}, "r²SCAN-D4 against ωB97M-V": {"on_each_member's_sign": {"agree": 2, "disagree": 0}, "on_each_pair's_order": {"agree": 0, "disagree": 0, "too_close_to_tell": 1}, "mean_difference": -1.55, "mean_absolute_difference_as_percent_of_the_mean_size": 4.0, "mean_absolute_difference_in_changes_between_members_as_percent_of_their_mean_size": null}, "LC-ωPBE-D3(BJ) against ωB97M-V": {"on_each_member's_sign": {"agree": 2, "disagree": 0}, "on_each_pair's_order": {"agree": 0, "disagree": 0, "too_close_to_tell": 1}, "mean_difference": 9.15, "mean_absolute_difference_as_percent_of_the_mean_size": 23.9, "mean_absolute_difference_in_changes_between_members_as_percent_of_their_mean_size": null}, "CCSD(T) against ωB97M-V": {"on_each_member's_sign": {"agree": 2, "disagree": 0}, "on_each_pair's_order": {"agree": 0, "disagree": 0, "too_close_to_tell": 1}, "mean_difference": 3.1, "mean_absolute_difference_as_percent_of_the_mean_size": 8.1, "mean_absolute_difference_in_changes_between_members_as_percent_of_their_mean_size": null}, "ωB97M-V in C-PCM against ωB97M-V": {"on_each_member's_sign": {"agree": 2, "disagree": 0}, "on_each_pair's_order": {"agree": 0, "disagree": 0, "too_close_to_tell": 1}, "mean_difference": 2.55, "mean_absolute_difference_as_percent_of_the_mean_size": 6.7, "mean_absolute_difference_in_changes_between_members_as_percent_of_their_mean_size": null}}}]}